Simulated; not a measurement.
{"formula": "V6Ga2P", "space_group": "P-62m", "property": "orbital make-up of the electronic states", "method": {"name": "r²SCAN, with Löwdin's projections of the states", "program": "our DFT code", "known_error": "In our tests on 61 crystals, our DFT code and VASP agreed within 0.05 eV on a centre and 1 point on a share nine times in ten, but another choice of orbitals often changes a share by 10 to 60% of itself, and typically moves a centre by 0.1 eV, or by 0.3 for an early metal's d and 0.7 for a metal's p."}, "notes": ["Our DFT code projects the states on free atoms' orbitals, made orthogonal by Löwdin's method, and our own script averages over energy, so counts and shares are approximate.", "A shell's centre is the mean energy of the middle 80% of its filled states, over all its element's atoms, and its marks are the means around their 10% and 90% points. Its count includes its share of the bonds, so a formally empty shell has one too.", "Energies are from the Fermi level, and states are counted down to −17 eV. A shell may have gaps between its marks, so its centre is a mean and needn't be a level. Weight in a distant band can pull a mark far out, and the centre too.", "Densities of states are of both spins, and are converged to about 5%, except beside narrow peaks and in dips. Those at the Fermi level are averaged over about 0.1 eV, so beside a steep edge they take in its tail.", "The rest of the states lies in shells that aren't named, such as most elements' outer s, or in no orbital, as between the atoms. Most metals' empty p shells aren't projected on, so their neighbours' counts and shares take in part of that weight.", "The remaining notes are on the crystal's structure and ground state.", "r²SCAN can give a metal moments that are too large, or that the real one lacks, and can choose the wrong order."], "caution": "The crystal's structure or ground state is in some doubt; see the notes after the results.", "values": {"filled_shells": {"V 3d": {"electrons_per_atom": 4.0, "centre_eV": -1.72, "lower_mark_eV": -4.5, "upper_mark_eV": -0.5}, "Ga 4s": {"electrons_per_atom": 1.2, "centre_eV": -7.04, "lower_mark_eV": -8.7, "upper_mark_eV": -3.8}, "Ga 4p": {"electrons_per_atom": 2.6, "centre_eV": -2.81, "lower_mark_eV": -5.9, "upper_mark_eV": -1.2}, "P 3p": {"electrons_per_atom": 3.7, "centre_eV": -5.23, "lower_mark_eV": -6.5, "upper_mark_eV": -2.9}}, "states_at_the_fermi_level_per_eV_per_atom": 0.57, "mean_states_per_eV_per_atom_in_ranges_from_the_fermi_level": {"−1.5 to 0 eV": 0.95, "−0.3 to 0 eV": 0.55, "0 to 0.3 eV": 0.62, "0 to 1.5 eV": 0.89}, "shares_at_the_fermi_level_percent": {"V 3d": 90, "Ga 4p": 5, "P 3p": 1, "the rest": 4}, "states_at_the_fermi_level_per_eV_per_atom_of_its_element": {"V 3d": 0.78, "Ga 4s": 0.011, "Ga 4p": 0.13, "P 3p": 0.044}}, "structure": {"cell": {"a": 6.772, "c": 3.128}, "sites": [["V", "3f", 0.2543, 0, 0], ["V", "3g", 0.6324, 0, 0.5], ["Ga", "2c", "1/3", "2/3", 0], ["P", "1b", 0, 0, 0.5]], "relaxed_in": "r²SCAN", "starting_structure": "a guess, made by putting other elements into another crystal's structure, and relaxing or resizing it with learned potentials"}, "ground_state": {"method": "r²SCAN", "program": "our DFT code", "energy_above_hull_meV_per_atom": 15, "magnetic_order": "antiferromagnetic"}, "notes_on_the_results": {"notes": ["Within 1.5 eV of the Fermi level the density of states, per eV and atom and averaged over about 0.1 eV, is highest (1.58) at the upper end of that range. Within 1.5 eV of the Fermi level it is lowest (0.46) at +0.90 eV.", "The remaining notes are on the crystal's structure and ground state.", "In its magnetic order, a distortion strains the crystal by up to 0.3% and shifts atoms by up to 0.02 Å, which is averaged out in the structure that is given."]}, "run_times": {"this_property": ["Our DFT code, r²SCAN single point with density of states (18 atoms, 198 k-points, 1,260-point k-mesh for the density of states, spin-polarised): 2.8 min on 16 vCPUs (AMD EPYC)."]}}